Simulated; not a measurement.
{"material": "amorphous Ge₃₄Sb₁₉As₇Se₄₀", "family": "chalcogenide glasses", "design": {"Ge": 34, "As": 7, "Sb": 19, "Si": 0, "Ga": 0, "chalcogens": {"Se": 100}}, "nominal_atomic_percent": {"Ge": 34, "Sb": 19, "As": 7, "Se": 40.0}, "method": "One small cell of this glass, which a learned potential quenched from the melt. r²SCAN-D3 in the DFT code relaxed the atoms without spin, in a cell whose volume the potential had set, and HSE06 was run on the result. A gap lies between a cell's highest filled and lowest empty levels at Γ. The gap without tail states leaves about four orbitals per hundred atoms out of each band. The formation energy is from the elements' crystals, with no correction. The quench is many orders of magnitude faster than any real melt's, and the glass has no hydrogen or pores, so a deposited film may be denser or lighter. This composition may crystallise or unmix when it is really melted. In tests r²SCAN-D3 lowered the potential's resting cells by 20 to 75 meV/atom, so the potential's structures are approximate.", "check_against_measurements": "None of these values has been checked against measurements.", "atoms_in_the_cell": {"As": 5, "Ge": 27, "Sb": 15, "Se": 32}, "shows_crystalline_order": false, "formation_energy_ev_per_atom": -0.071, "r2scan_gap_ev": 0.588, "r2scan_gap_without_tail_states_ev": 1.349, "hse06_gap_ev": 0.83, "hse06_gap_without_tail_states_ev": 1.674, "relaxation": {"converged": true, "steps": 12, "energy_change_ev": -1.845, "largest_force_left_ev_per_angstrom": 0.041}, "structure_from_the_learned_potential": {"cubic_cell_side_angstrom": 13.079, "positions_angstrom": {"As": [[9.025, 3.414, 10.382], [10.035, 10.769, 11.852], [8.102, 3.388, 6.38], [5.452, 7.935, 1.635], [1.55, 6.495, 2.342]], "Ge": [[1.185, 8.901, 2.816], [4.253, 2.544, 4.959], [9.174, 2.195, 8.257], [3.64, 0.265, 5.555], [6.736, 6.073, 5.374], [5.651, 3.169, 6.879], [8.885, 10.828, 0.977], [9.612, 6.638, 1.601], [3.196, 7.574, 0.815], [11.03, 0.71, 1.951], [4.729, 1.736, 8.814], [6.026, 11.869, 2.932], [12.875, 7.132, 7.982], [12.141, 10.011, 5.467], [8.982, 8.078, 5.261], [10.66, 6.939, 11.129], [4.35, 11.107, 8.17], [9.729, 9.293, 8.389], [8.282, 3.446, 2.872], [11.895, 1.057, 10.035], [5.241, 9.498, 3.508], [2.159, 12.261, 3.878], [11.121, 4.666, 10.167], [1.669, 11.606, 8.272], [5.443, 4.238, 11.687], [11.836, 3.974, 2.064], [1.067, 1.103, 2.484]], "Sb": [[9.58, 0.31, 11.298], [5.124, 2.695, 2.385], [1.842, 3.724, 4.989], [3.022, 6.293, 4.57], [6.062, 1.776, 12.696], [11.988, 8.901, 9.809], [7.99, 7.295, 11.517], [3.235, 1.323, 12.319], [5.566, 12.405, 10.185], [7.14, 5.176, 9.746], [7.958, 10.066, 10.279], [5.38, 5.636, 3.025], [1.156, 3.882, 7.835], [2.844, 8.886, 10.334], [2.453, 3.191, 1.318]], "Se": [[3.836, 12.575, 2.07], [6.663, 11.495, 0.554], [10.161, 5.229, 3.54], [3.932, 10.906, 11.66], [0.47, 12.446, 10.331], [2.611, 0.879, 7.718], [11.709, 4.959, 7.762], [1.984, 9.627, 0.667], [3.728, 6.789, 11.733], [6.448, 8.631, 5.475], [8.627, 8.746, 2.245], [8.309, 0.039, 8.96], [12.754, 3.132, 11.03], [9.047, 7.163, 7.647], [5.449, 11.924, 6.17], [9.884, 2.576, 0.984], [2.913, 9.662, 4.448], [0.212, 11.922, 6.256], [5.073, 5.517, 7.119], [11.584, 6.873, 0.276], [12.146, 1.942, 3.735], [12.194, 10.005, 3.074], [12.796, 7.75, 5.693], [9.54, 12.211, 2.839], [1.975, 6.31, 8.351], [9.819, 10.452, 6.184], [3.496, 3.236, 10.355], [8.478, 1.74, 4.714], [4.749, 8.78, 8.541], [11.404, 1.493, 7.721], [12.895, 0.032, 0.688], [7.951, 5.437, 0.387]]}}, "structure_relaxed_by_dft": {"cubic_cell_side_angstrom": 13.079, "positions_angstrom": {"As": [[9.009, 3.404, 10.52], [10.062, 10.721, 11.632], [8.075, 3.361, 6.396], [5.46, 7.696, 1.697], [1.426, 6.557, 2.375]], "Ge": [[1.276, 8.96, 2.921], [4.211, 2.513, 4.973], [9.13, 2.259, 8.323], [3.597, 0.231, 5.496], [6.676, 6.227, 5.263], [5.616, 3.179, 6.847], [8.921, 10.6, 0.759], [9.761, 6.553, 1.486], [3.155, 7.64, 0.883], [11.106, 0.629, 1.967], [4.601, 1.738, 8.781], [6.194, 11.691, 2.842], [12.778, 7.1, 7.987], [12.12, 10.018, 5.594], [8.814, 7.667, 5.239], [10.645, 6.98, 11.112], [4.457, 11.313, 8.172], [9.753, 9.222, 8.331], [8.436, 3.492, 2.977], [11.829, 1.053, 10.051], [5.138, 9.432, 3.413], [2.226, 12.182, 3.703], [11.055, 4.668, 10.183], [1.739, 11.553, 8.52], [5.38, 4.303, 11.735], [11.915, 3.792, 1.887], [1.237, 1.328, 2.708]], "Sb": [[9.451, 0.297, 11.253], [5.016, 2.498, 2.408], [1.784, 3.594, 5.005], [2.803, 6.263, 4.662], [5.969, 1.71, 12.442], [12.009, 8.888, 9.793], [7.998, 7.341, 11.578], [3.122, 1.574, 12.168], [5.588, 12.596, 10.342], [7.143, 5.188, 9.816], [7.96, 9.942, 10.13], [5.152, 5.557, 3.166], [0.978, 3.784, 7.858], [2.815, 9.119, 10.261], [2.514, 3.367, 1.29]], "Se": [[4.126, 12.839, 2.109], [6.642, 11.038, 0.45], [10.497, 5.268, 3.416], [3.572, 11.288, 11.571], [0.527, 12.607, 10.429], [2.512, 0.891, 7.629], [11.586, 4.963, 7.742], [2.094, 9.805, 0.862], [3.62, 6.963, 11.713], [6.348, 8.698, 5.438], [8.898, 8.637, 2.245], [8.305, 0.073, 8.898], [12.658, 3.143, 11.066], [8.849, 7.131, 7.639], [5.575, 12.083, 6.169], [9.835, 2.435, 1.016], [2.973, 9.488, 4.616], [0.399, 11.769, 6.431], [5.135, 5.541, 7.046], [11.73, 6.85, 0.173], [12.116, 1.946, 3.75], [12.346, 10.207, 3.233], [12.643, 7.718, 5.687], [9.575, 12.054, 2.646], [1.836, 6.232, 8.433], [9.895, 10.525, 6.273], [3.497, 3.444, 10.217], [8.648, 1.704, 4.774], [4.73, 8.967, 8.524], [11.391, 1.545, 7.744], [13.059, 0.123, 0.792], [8.188, 5.197, 0.445]]}}, "run_times": ["a learned potential's quench at 0.5 K/ps in LAMMPS, 4 melts to a run, 4 runs (400 atoms): 6,627 to 6,942 s each on 4 vCPUs (AMD EPYC).", "a learned potential's quench of 6 small cells in LAMMPS (79 atoms): 236 s on 4 vCPUs (AMD EPYC).", "r²SCAN-D3 relaxation, 6 runs (78 to 83 atoms): 120 to 433 s each on 16 vCPUs (AMD EPYC, Intel Xeon).", "r²SCAN-D3 single point, 6 runs (78 to 83 atoms): 8 to 27 s each on 16 vCPUs (AMD EPYC, Intel Xeon).", "HSE06 single point, 6 runs (78 to 83 atoms): 23 to 103 s each on 16 vCPUs (AMD EPYC, Intel Xeon)."]}